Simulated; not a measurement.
{"material": "amorphous Si₆₃Ta₂₆Al₁₁ oxynitride with 39% N", "family": "silicate, aluminate and oxynitride glasses", "design": {"Al": 11, "Mg": 0, "Sr": 0, "La": 0, "Y": 0, "Sc": 0, "Ta": 26, "Ti": 0, "nitrogen": 39}, "nominal_atomic_percent": {"Si": 23.02, "Ta": 9.5, "Al": 4.02, "O": 38.71, "N": 24.75}, "method": "One small cell of this glass, which a learned potential quenched from the melt. r²SCAN in the DFT code relaxed the atoms without spin, in a cell whose volume the potential had set, and HSE06 was run on the result. A gap lies between a cell's highest filled and lowest empty levels at Γ, so tail and defect states count. The formation energy is from the elements' crystals and O₂ and N₂ molecules, with no correction. The quench is many orders of magnitude faster than any real melt's, and the glass has no hydrogen or pores, so a deposited film may be denser or lighter. This composition may crystallise, unmix or lose nitrogen when it is really melted.", "check_against_measurements": "None of these values has been checked against measurements.", "atoms_in_the_cell": {"Al": 3, "N": 19, "O": 30, "Si": 17, "Ta": 8}, "shows_crystalline_order": false, "formation_energy_ev_per_atom": -2.116, "r2scan_gap_ev": 1.532, "hse06_gap_ev": 2.396, "relaxation": {"converged": true, "steps": 9, "energy_change_ev": -0.658, "largest_force_left_ev_per_angstrom": 0.05}, "structure_from_the_learned_potential": {"cubic_cell_side_angstrom": 10.121, "positions_angstrom": {"Al": [[10.12, 8.878, 6.615], [7.374, 0.167, 6.204], [5.842, 5.976, 3.954]], "N": [[8.788, 3.688, 4.605], [3.935, 9.547, 4.578], [4.1, 8.229, 7.312], [5.729, 3.917, 4.299], [3.087, 0.102, 2.141], [2.447, 5.599, 1.089], [1.857, 7.966, 2.479], [8.706, 1.416, 2.577], [6.397, 8.783, 5.771], [0.638, 0.37, 3.452], [9.239, 2.71, 0.489], [0.916, 5.409, 3.151], [0.727, 2.39, 5.659], [0.75, 7.78, 8.204], [3.421, 7.998, 0.103], [4.903, 6.134, 9.329], [1.314, 9.552, 0.045], [0.821, 2.866, 3.186], [6.194, 8.477, 9.504]], "O": [[7.514, 4.137, 9.11], [9.116, 0.052, 5.735], [1.326, 8.507, 5.505], [6.49, 6.644, 7.389], [8.785, 7.73, 6.565], [0.765, 5.432, 6.372], [6.703, 3.056, 1.754], [1.043, 0.24, 7.459], [7.298, 6.32, 4.834], [4.542, 4.829, 6.64], [5.849, 6.338, 2.199], [7.335, 1.699, 5.233], [2.921, 4.08, 4.46], [1.942, 2.711, 0.965], [4.765, 3.082, 8.654], [5.486, 9.109, 2.208], [2.126, 2.654, 7.96], [8.787, 9.002, 9.679], [0.136, 7.108, 0.765], [2.357, 5.775, 8.509], [4.192, 3.67, 2.138], [4.641, 6.961, 4.768], [9.947, 5.013, 8.814], [7.308, 0.313, 7.918], [9.593, 2.522, 8.013], [7.149, 0.809, 0.367], [6.946, 3.909, 6.679], [5.222, 1.46, 3.216], [4.106, 2.349, 6.208], [3.633, 0.653, 8.328]], "Si": [[5.479, 2.987, 2.78], [7.367, 9.771, 9.363], [4.735, 8.384, 5.577], [0.809, 1.938, 7.281], [4.219, 3.806, 5.426], [0.126, 8.332, 9.77], [0.838, 5.967, 7.925], [3.68, 2.208, 7.8], [7.856, 2.009, 1.247], [9.102, 3.62, 9.144], [7.24, 3.371, 5.203], [2.439, 8.996, 1.206], [5.373, 7.515, 8.278], [1.205, 6.514, 1.907], [4.501, 0.032, 3.053], [3.202, 6.212, 9.813], [7.332, 7.356, 6.052]], "Ta": [[1.986, 9.259, 3.935], [9.437, 1.57, 4.415], [0.51, 1.655, 1.74], [0.509, 4.253, 4.79], [5.347, 7.684, 0.982], [2.312, 3.994, 2.371], [2.587, 9.198, 8.354], [5.885, 4.542, 8.136]]}}, "structure_relaxed_by_dft": {"cubic_cell_side_angstrom": 10.121, "positions_angstrom": {"Al": [[10.048, 8.73, 6.607], [7.331, 0.186, 6.252], [5.773, 5.987, 3.935]], "N": [[8.754, 3.727, 4.511], [3.832, 9.54, 4.534], [4.079, 8.266, 7.319], [5.742, 3.892, 4.302], [2.887, 0.24, 2.085], [2.476, 5.634, 1.069], [1.83, 7.978, 2.395], [8.835, 1.311, 2.634], [6.357, 8.807, 5.769], [0.707, 0.349, 3.669], [9.322, 2.726, 0.573], [0.895, 5.417, 3.114], [0.683, 2.439, 5.694], [0.693, 7.734, 8.151], [3.446, 8.015, 0.124], [4.904, 6.143, 9.328], [1.347, 9.481, 10.033], [0.929, 2.902, 3.239], [6.24, 8.473, 9.498]], "O": [[7.552, 4.107, 9.1], [9.094, 0.01, 5.848], [1.261, 8.331, 5.535], [6.435, 6.632, 7.372], [8.71, 7.64, 6.547], [0.691, 5.393, 6.372], [6.803, 2.993, 1.844], [1.171, 0.281, 7.404], [7.23, 6.306, 4.807], [4.604, 4.774, 6.642], [5.782, 6.39, 2.201], [7.364, 1.72, 5.272], [3.024, 4.101, 4.416], [1.971, 2.787, 0.952], [4.832, 3.089, 8.644], [5.237, 9.144, 2.133], [2.182, 2.703, 7.956], [8.823, 9.045, 9.573], [0.103, 7.085, 0.707], [2.366, 5.794, 8.482], [4.279, 3.716, 2.064], [4.601, 6.979, 4.788], [9.996, 4.988, 8.858], [7.232, 0.383, 7.959], [9.657, 2.485, 8.1], [7.236, 0.787, 0.446], [7.019, 3.915, 6.677], [5.146, 1.465, 3.215], [4.141, 2.322, 6.207], [3.641, 0.677, 8.359]], "Si": [[5.504, 2.98, 2.773], [7.387, 9.808, 9.384], [4.684, 8.418, 5.559], [0.856, 2.002, 7.293], [4.252, 3.781, 5.408], [0.112, 8.286, 9.703], [0.831, 5.937, 7.914], [3.722, 2.23, 7.8], [7.993, 1.978, 1.33], [9.164, 3.596, 9.226], [7.247, 3.392, 5.18], [2.411, 9.025, 1.169], [5.353, 7.528, 8.286], [1.181, 6.504, 1.861], [4.304, 0.111, 3.014], [3.213, 6.226, 9.784], [7.254, 7.352, 6.019]], "Ta": [[1.912, 9.101, 3.995], [9.462, 1.507, 4.531], [0.665, 1.645, 1.919], [0.421, 4.311, 4.739], [5.325, 7.711, 0.951], [2.391, 4.027, 2.301], [2.527, 9.268, 8.29], [5.942, 4.554, 8.116]]}}, "run_times": ["a learned potential's quench at 7 K/ps in LAMMPS, 4 melts to a run, 4 runs (397 to 402 atoms): 3,692 to 4,019 s each on 4 vCPUs (AMD EPYC).", "a learned potential's quench of 6 small cells in LAMMPS (82 atoms): 225 s on 4 vCPUs (AMD EPYC).", "r²SCAN relaxation, 6 runs (77 to 82 atoms): 32 to 87 s each on 16 vCPUs (Intel Xeon).", "r²SCAN single point, 6 runs (77 to 82 atoms): 9 to 14 s each on 16 vCPUs (Intel Xeon).", "HSE06 single point, 6 runs (77 to 82 atoms): 16 to 30 s each on 16 vCPUs (AMD EPYC, Intel Xeon)."]}